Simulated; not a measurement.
{"series": "Interstitials at the 1/2⟨111⟩ edge dislocation in Mo", "what_changes": "the defect", "about": "These values are gathered from the members' own records, and the series may have further members that aren't given here. A pair of members is compared in the methods that have both. The methods disagree on it if two put it in opposite orders, each by more than any stated margin, and it's otherwise too close to tell if one is within that margin. Signs are counted likewise. A percentage is null where the mean size is within the margin. Agreement between methods doesn't show that they're right.", "quantities": [{"quantity": "the binding energy at the best place found, in eV (positive for attraction)", "methods_and_checks": ["Plane-wave PAW DFT, on periodic arrays of dislocations 1 to 4 nm apart. PBEsol relaxed the structures, or RPBE those of Fe, Co and Ni, and the other methods are single points. This kind of calculation narrowly missed its check against measurements. r²SCAN gave 9 of 13 bindings within a factor of 1.5 (median error 18%), while H in Al, N in Fe, O in Ta and Ag in Al were 36 to 70% too weak. Differences between like cases had 13 of 16 signs right, but a median error of 53%, where 50% was allowed. That covers only the hosts Al, Fe, Ni, Cu, Ag, Ta and W."], "members": [{"member": "H", "PBEsol": 0.76, "r²SCAN": 0.74, "RPBE": 0.69}, {"member": "He", "PBEsol": 2.18, "r²SCAN": 2.22, "RPBE": 2.23}, {"member": "B", "PBEsol": 2.37, "r²SCAN": 2.44, "RPBE": 2.17}, {"member": "C", "PBEsol": 1.64, "r²SCAN": 1.69, "RPBE": 1.52}, {"member": "N", "PBEsol": 1.62, "r²SCAN": 1.65, "RPBE": 1.51}, {"member": "O", "PBEsol": 2.2, "r²SCAN": 2.23, "RPBE": 2.11}, {"member": "F", "PBEsol": 2.9, "r²SCAN": 2.95, "RPBE": 2.84}, {"member": "S", "PBEsol": 4.68, "r²SCAN": 4.72, "RPBE": 4.4}, {"member": "Cl", "PBEsol": 4.79, "r²SCAN": 4.93, "RPBE": 4.58}, {"member": "Mo", "note": "Its record lists doubts.", "PBEsol": 6.52, "r²SCAN": 6.67, "RPBE": 6.25}], "agreement": {"margin": 0.03, "all methods": {"on_each_member's_sign": {"agree": 10, "disagree": 0}, "on_each_pair's_order": {"agree": 42, "disagree": 1, "too_close_to_tell": 2}}, "r²SCAN against PBEsol": {"on_each_member's_sign": {"agree": 10, "disagree": 0}, "on_each_pair's_order": {"agree": 43, "disagree": 0, "too_close_to_tell": 2}, "mean_difference": 0.058, "mean_absolute_difference_as_percent_of_the_mean_size": 2.1, "mean_absolute_difference_in_changes_between_members_as_percent_of_their_mean_size": 2.8}, "RPBE against PBEsol": {"on_each_member's_sign": {"agree": 10, "disagree": 0}, "on_each_pair's_order": {"agree": 42, "disagree": 1, "too_close_to_tell": 2}, "mean_difference": -0.136, "mean_absolute_difference_as_percent_of_the_mean_size": 4.9, "mean_absolute_difference_in_changes_between_members_as_percent_of_their_mean_size": 6.0}}}]}